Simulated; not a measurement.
{"material": "Pnma Sb₂S₃(100) on I4₁/a BaMoO₄(001)", "family": "junctions of semiconductors and insulators", "design": {"substrate": "BaMoO4", "film": "Sb2S3", "fit": 1}, "method": "One abrupt interface between two stoichiometric slabs in vacuum, at 0 K, with the film strained to the substrate. Indices are on the axes of each space group's standard setting. Each crystal was relaxed beforehand in r²SCAN+rVV10 in VASP. The learned potential PET-MAD ranked its faces and endings, and with D3 chose the arrangement, and but for magnetic metals and some other magnets set the film's thinning and inner displacements and each slab's far face, which DFT holds as they are. r²SCAN+rVV10 in our DFT code (PAW, 480 eV, dipole correction) relaxed up to 6 Å on each side of the interface, and the same atoms of each slab alone, for up to three pairs of endings. The values are those of the pair with the highest work of separation less the cost of its two cuts, which is the potential's less what the bare slabs gain in DFT. Band edges are those of the unstrained bulk crystals in HSE06, plus any spin–orbit shift from r²SCAN in VASP, lined up by the atoms' potentials in each slab's middle, and followed to the interface along any field there.", "check_against_measurements": {"summary": "The valence offsets were compared with published measurements on 103 pairs, whatever face was measured, and the conduction offsets on 40, many of them derived from measured gaps. They were 0.91 and 0.93 eV off (root mean square). Half of the valence offsets were within 0.38 eV, but 19 missed by over 1 eV, and the worst by 3.9 eV. Sorted afterwards, those with a face that is said to be made neutral by a partly filled plane, or with a warning of a field, did no better than predicting no change, and those with a gap of over 6 eV were about 1.2 eV off. The work and the dipole are unchecked. About a fifth of the library was added after this comparison: most of its magnets, ordered alloys and semimetals, every crystal of over 24 atoms, and those with Pr, Nd or a noble gas.", "properties": {"valence offset": {"bar": "missed, with a mean error in a change of 0.92 eV, against a bar of 0.35 and 1.76 for predicting no change", "least_change_taken_as_resolved": "0.95 eV"}, "conduction offset": {"bar": "missed, with a mean error in a change of 0.70 eV, against a bar of 0.35 and 1.42 for predicting no change", "least_change_taken_as_resolved": "0.95 eV"}}}, "known_limit": "Our DFT code often warns that a k-mesh, which is shifted off Γ, lacks the crystal's symmetry. For 107 bulk crystals with that warning, the HSE06 gaps were within 0.1 eV of VASP's. Its effect on the slabs is untested.", "warnings": ["Nothing tests how far the two crystals would react in time, or whether this interface could be grown. Other faces, endings or oxygen contents can give very different values."], "substrate": {"formula": "BaMoO4", "space_group": "I4_1/a", "lattice_lengths_A": [5.588, 5.588, 12.626], "face": "(001)", "cells_in_the_ending": 1, "outer_planes_before_relaxing": "O₂, BaMo at 1.0 Å, O₂ at 2.0 Å", "on_the_relaxed_bare_face": "each element's outermost atom lies at a depth of 0.0 Å for O, 0.9 Å for Ba and 1.0 Å for Mo", "hse06_gap_eV": 5.52, "r2scan_rvv10_gap_without_spin_orbit_coupling_eV": 4.45, "spin_orbit_coupling_included": true, "bare_ionisation_energy_eV": 7.99, "bare_electron_affinity_eV": 2.47}, "film": {"formula": "Sb2S3", "space_group": "Pnma", "lattice_lengths_A": [11.443, 3.839, 11.22], "face": "(100)", "cells_in_the_ending": 1, "outer_planes_before_relaxing": "S, SbS at 0.8 Å, SbS at 1.9 Å, SbS at 2.8 Å", "on_the_relaxed_bare_face": "each element's outermost atom lies at a depth of 0.0 Å for S and 0.7 Å for Sb", "note": "The lattice lengths are the unstrained crystal's, and the bare levels the strained film's.", "hse06_gap_eV": 1.78, "r2scan_rvv10_gap_without_spin_orbit_coupling_eV": 1.47, "spin_orbit_coupling_included": true, "bare_ionisation_energy_eV": 5.75, "bare_electron_affinity_eV": 3.96}, "fit": "3 cells of Sb₂S₃(100) on 4 of BaMoO₄(001), with [010] along [100], in 124.9 Å² and 264 atoms; the film is strained by −0.4% and −2.9% in the plane and +1.7% along its normal", "values": {"valence_offset_eV": 2.44, "conduction_offset_eV": -1.3, "work_of_separation_J_per_m2": 0.29, "shortest_distance_across_A": 2.75, "interface_dipole_eV": 0.2, "alignment": "straddling (type I), with the lower conduction edge in Sb₂S₃ and the higher valence edge in Sb₂S₃"}, "standard_errors": {}, "definitions": {"valence_offset_eV": "The film's valence edge less the substrate's.", "conduction_offset_eV": "The film's conduction edge less the substrate's.", "work_of_separation_J_per_m2": "The energy to part the interface into two relaxed slabs, with the film still strained.", "shortest_distance_across_A": "The shortest distance between an atom of the substrate and one of the film.", "interface_dipole_eV": "How far joining raises the film's levels against the substrate's, from where a common vacuum level puts them."}, "search": ["the learned potential PET-MAD, with D3's dispersion, relaxed 32 placings, and has a work of separation of 0.29 J/m² for this one", "BaMoO₄ ends, before relaxing and in one cell of its face, in O₂, BaMo at 1.0 Å, O₂ at 2.0 Å", "Sb₂S₃ ends, before relaxing and in one cell of its face, in S, SbS at 0.8 Å, SbS at 1.9 Å, SbS at 2.8 Å"], "other_endings": [], "bonding": "shortest distance across 2.75 Å (Sb–O, the film's atom first); contacts within 1.17 times their covalent radii and 0.7 Å of both atoms' shortest: S–Ba 2.4 per nm² at 3.21–3.59 Å", "structure": {"cell_A": [[11.176, 0.0, 0.0], [0.0, 11.176, 0.0], [0.0, 0.0, 56.0]], "symbols": "O O Ba Mo O O O O Ba Mo O O O O Ba Mo O O O O Ba Mo O O O O Ba Mo O O O O Ba Mo O O O O Ba Mo O O O O Ba Mo O O O O Ba Mo O O O O Ba Mo O O O O Ba Mo O O O O Ba Mo O O O O Ba Mo O O O O Ba Mo O O O O Ba Mo O O O O Ba Mo O O O O Ba Mo O O O O Ba Mo O O O O Ba Mo O O O O Ba Mo O O O O Ba Mo O O O O Ba Mo O O O O Ba Mo O O O O Ba Mo O O S Sb S S Sb Sb S S Sb S S Sb S S Sb Sb S S Sb S S Sb S S Sb Sb S S Sb S S Sb S S Sb Sb S S Sb S S Sb S S Sb Sb S S Sb S S Sb S S Sb Sb S S Sb S S Sb S S Sb Sb S S Sb S S Sb S S Sb Sb S S Sb S S Sb S S Sb Sb S S Sb S S Sb S S Sb Sb S S Sb S S Sb S S Sb Sb S S Sb S S Sb S S Sb Sb S S Sb S", "substrate_atoms": 144, "positions_from_the_learned_potential_A": [[1.22, 3.56, 7.03], [4.35, 2.03, 7.03], [2.79, 11.18, 7.97], [11.17, 2.79, 8.02], [4.81, 4.1, 8.97], [0.78, 1.48, 8.96], [3.49, 1.49, 10.13], [2.09, 4.09, 10.13], [11.18, 0.0, 11.11], [2.79, 2.79, 11.12], [1.5, 2.1, 12.11], [4.09, 3.49, 12.11], [4.09, 0.69, 13.28], [1.5, 4.9, 13.28], [0.0, 2.79, 14.27], [2.79, 0.0, 14.27], [2.1, 1.3, 15.26], [3.49, 4.29, 15.26], [0.69, 4.29, 16.43], [4.9, 1.3, 16.43], [2.79, 2.79, 17.43], [0.0, 0.0, 17.43], [4.29, 4.9, 18.42], [1.3, 0.69, 18.42], [1.3, 3.49, 19.59], [4.29, 2.1, 19.59], [2.8, 0.0, 20.59], [0.0, 2.79, 20.58], [4.89, 4.09, 21.59], [0.69, 1.49, 21.57], [3.53, 1.49, 22.84], [2.05, 4.13, 22.69], [0.01, 11.14, 23.72], [2.77, 2.85, 23.7], [1.43, 2.21, 24.67], [3.93, 3.63, 24.76], [1.22, 9.15, 7.03], [4.35, 7.62, 7.03], [2.79, 5.59, 7.97], [11.17, 8.38, 8.02], [4.81, 9.69, 8.97], [0.78, 7.07, 8.96], [3.49, 7.08, 10.13], [2.09, 9.68, 10.13], [11.18, 5.59, 11.11], [2.79, 8.38, 11.12], [1.5, 7.69, 12.11], [4.09, 9.07, 12.11], [4.09, 6.28, 13.28], [1.5, 10.48, 13.28], [0.0, 8.38, 14.27], [2.79, 5.59, 14.27], [2.1, 6.89, 15.26], [3.49, 9.88, 15.26], [0.69, 9.88, 16.43], [4.9, 6.89, 16.43], [2.79, 8.38, 17.43], [0.0, 5.59, 17.43], [4.29, 10.48, 18.42], [1.3, 6.28, 18.42], [1.3, 9.07, 19.59], [4.29, 7.69, 19.59], [2.8, 5.58, 20.54], [0.0, 8.38, 20.58], [4.9, 9.69, 21.57], [0.71, 7.09, 21.57], [3.61, 7.04, 22.62], [2.03, 9.66, 22.75], [11.14, 5.59, 23.69], [2.81, 8.29, 23.61], [1.62, 7.46, 24.59], [4.06, 8.97, 24.63], [6.81, 3.56, 7.03], [9.94, 2.03, 7.03], [8.38, 11.18, 7.97], [5.58, 2.79, 8.02], [10.39, 4.1, 8.97], [6.37, 1.48, 8.96], [9.08, 1.49, 10.13], [7.68, 4.09, 10.13], [5.59, 0.0, 11.11], [8.38, 2.79, 11.12], [7.08, 2.1, 12.11], [9.68, 3.49, 12.11], [9.68, 0.69, 13.28], [7.08, 4.9, 13.28], [5.59, 2.79, 14.27], [8.38, 0.0, 14.27], [7.69, 1.3, 15.26], [9.07, 4.29, 15.26], [6.28, 4.29, 16.43], [10.48, 1.3, 16.43], [8.38, 2.79, 17.43], [5.59, 0.0, 17.43], [9.88, 4.9, 18.42], [6.89, 0.69, 18.42], [6.89, 3.49, 19.59], [9.88, 2.1, 19.59], [8.36, 0.0, 20.6], [5.59, 2.8, 20.59], [10.47, 4.08, 21.57], [6.27, 1.5, 21.59], [9.06, 1.5, 22.83], [7.66, 4.21, 22.68], [5.58, 11.1, 23.84], [8.32, 2.89, 23.68], [6.97, 2.33, 24.65], [9.54, 3.6, 24.74], [6.81, 9.15, 7.03], [9.94, 7.62, 7.03], [8.38, 5.59, 7.97], [5.58, 8.38, 8.02], [10.39, 9.69, 8.97], [6.37, 7.07, 8.96], [9.08, 7.08, 10.13], [7.68, 9.68, 10.13], [5.59, 5.59, 11.11], [8.38, 8.38, 11.12], [7.08, 7.69, 12.11], [9.68, 9.07, 12.11], [9.68, 6.28, 13.28], [7.08, 10.48, 13.28], [5.59, 8.38, 14.27], [8.38, 5.59, 14.27], [7.69, 6.89, 15.26], [9.07, 9.88, 15.26], [6.28, 9.88, 16.43], [10.48, 6.89, 16.43], [8.38, 8.38, 17.43], [5.59, 5.59, 17.43], [9.88, 10.48, 18.42], [6.89, 6.28, 18.42], [6.89, 9.07, 19.59], [9.88, 7.69, 19.59], [8.38, 5.6, 20.53], [5.59, 8.38, 20.58], [10.47, 9.69, 21.55], [6.3, 7.1, 21.57], [9.16, 7.06, 22.63], [7.64, 9.71, 22.8], [5.6, 5.64, 23.74], [8.44, 8.35, 23.65], [7.27, 7.56, 24.69], [9.77, 9.01, 24.58], [9.05, 6.15, 48.97], [7.19, 7.82, 48.25], [7.19, 3.24, 48.22], [9.05, 9.7, 47.06], [9.05, 4.4, 47.01], [7.19, 0.67, 46.19], [7.19, 6.92, 45.98], [9.05, 2.08, 45.15], [9.05, 8.64, 44.83], [7.19, 10.45, 44.12], [9.05, 4.82, 43.14], [7.19, 3.06, 42.47], [7.18, 7.59, 42.22], [9.05, 1.26, 41.3], [9.05, 6.31, 41.09], [7.18, 10.18, 40.4], [7.18, 4.05, 40.2], [9.05, 8.89, 39.28], [9.05, 2.26, 39.03], [7.19, 0.51, 38.36], [9.05, 6.09, 37.31], [7.19, 7.85, 36.65], [7.19, 3.32, 36.4], [9.05, 9.65, 35.48], [9.05, 4.59, 35.26], [7.19, 0.72, 34.59], [7.19, 6.86, 34.37], [9.05, 2.01, 33.47], [9.05, 8.65, 33.22], [7.18, 10.4, 32.53], [9.09, 4.83, 31.56], [7.19, 3.07, 30.88], [7.2, 7.61, 30.59], [9.02, 1.32, 29.74], [9.04, 6.26, 29.5], [7.16, 9.96, 28.82], [7.19, 4.16, 28.66], [9.05, 8.85, 27.63], [9.04, 2.27, 27.47], [7.18, 0.44, 26.84], [5.32, 6.15, 48.97], [3.46, 7.82, 48.25], [3.46, 3.24, 48.22], [5.32, 9.7, 47.06], [5.33, 4.4, 47.01], [3.46, 0.67, 46.19], [3.47, 6.92, 45.98], [5.32, 2.08, 45.15], [5.33, 8.64, 44.83], [3.46, 10.45, 44.12], [5.32, 4.82, 43.14], [3.46, 3.06, 42.47], [3.46, 7.59, 42.22], [5.32, 1.26, 41.3], [5.32, 6.31, 41.09], [3.46, 10.18, 40.4], [3.46, 4.05, 40.2], [5.32, 8.89, 39.28], [5.32, 2.26, 39.03], [3.46, 0.51, 38.36], [5.32, 6.09, 37.31], [3.46, 7.85, 36.65], [3.46, 3.32, 36.4], [5.32, 9.65, 35.48], [5.32, 4.59, 35.26], [3.46, 0.72, 34.59], [3.46, 6.86, 34.37], [5.32, 2.01, 33.47], [5.33, 8.65, 33.22], [3.46, 10.4, 32.53], [5.31, 4.86, 31.57], [3.46, 3.02, 30.82], [3.44, 7.67, 30.49], [5.33, 1.35, 29.71], [5.33, 6.22, 29.49], [3.48, 9.95, 28.65], [3.49, 4.14, 28.61], [5.37, 8.81, 27.48], [5.36, 2.21, 27.41], [3.51, 0.55, 26.66], [1.6, 6.15, 48.97], [10.91, 7.82, 48.25], [10.91, 3.24, 48.22], [1.6, 9.7, 47.06], [1.6, 4.4, 47.01], [10.91, 0.67, 46.19], [10.92, 6.92, 45.98], [1.6, 2.08, 45.15], [1.6, 8.64, 44.83], [10.91, 10.45, 44.12], [1.6, 4.82, 43.14], [10.91, 3.06, 42.47], [10.91, 7.59, 42.22], [1.6, 1.26, 41.3], [1.6, 6.31, 41.09], [10.91, 10.18, 40.4], [10.91, 4.05, 40.2], [1.6, 8.89, 39.28], [1.6, 2.26, 39.03], [10.91, 0.51, 38.36], [1.6, 6.09, 37.31], [10.91, 7.85, 36.65], [10.91, 3.32, 36.4], [1.6, 9.65, 35.48], [1.6, 4.59, 35.26], [10.91, 0.72, 34.59], [10.91, 6.86, 34.37], [1.6, 2.01, 33.47], [1.6, 8.65, 33.22], [10.91, 10.4, 32.53], [1.59, 4.84, 31.51], [10.93, 3.0, 30.81], [10.94, 7.66, 30.55], [1.65, 1.33, 29.66], [1.62, 6.24, 29.45], [10.93, 9.91, 28.87], [10.89, 4.06, 28.57], [1.56, 8.89, 27.47], [1.61, 2.24, 27.34], [10.89, 0.58, 26.86]], "relaxed_positions_A": [[1.22, 3.56, 7.03], [4.35, 2.03, 7.03], [2.79, 11.18, 7.97], [11.17, 2.79, 8.02], [4.81, 4.1, 8.97], [0.78, 1.48, 8.96], [3.49, 1.49, 10.13], [2.09, 4.09, 10.13], [11.18, 0.0, 11.11], [2.79, 2.79, 11.12], [1.5, 2.1, 12.11], [4.09, 3.49, 12.11], [4.09, 0.69, 13.28], [1.5, 4.9, 13.28], [0.0, 2.79, 14.27], [2.79, 0.0, 14.27], [2.1, 1.3, 15.26], [3.49, 4.29, 15.26], [0.69, 4.29, 16.43], [4.9, 1.3, 16.43], [2.79, 2.79, 17.43], [0.0, 0.0, 17.43], [4.29, 4.9, 18.42], [1.3, 0.69, 18.42], [1.3, 3.49, 19.59], [4.29, 2.1, 19.59], [2.8, -0.0, 20.59], [0.0, 2.79, 20.58], [4.89, 4.08, 21.59], [0.69, 1.49, 21.57], [3.53, 1.49, 22.8], [2.04, 4.13, 22.66], [0.0, 11.13, 23.71], [2.75, 2.85, 23.66], [1.42, 2.19, 24.63], [3.91, 3.61, 24.74], [1.22, 9.15, 7.03], [4.35, 7.62, 7.03], [2.79, 5.59, 7.97], [11.17, 8.38, 8.02], [4.81, 9.69, 8.97], [0.78, 7.07, 8.96], [3.49, 7.08, 10.13], [2.09, 9.68, 10.13], [11.18, 5.59, 11.11], [2.79, 8.38, 11.12], [1.5, 7.69, 12.11], [4.09, 9.07, 12.11], [4.09, 6.28, 13.28], [1.5, 10.48, 13.28], [0.0, 8.38, 14.27], [2.79, 5.59, 14.27], [2.1, 6.89, 15.26], [3.49, 9.88, 15.26], [0.69, 9.88, 16.43], [4.9, 6.89, 16.43], [2.79, 8.38, 17.43], [0.0, 5.59, 17.43], [4.29, 10.48, 18.42], [1.3, 6.28, 18.42], [1.3, 9.07, 19.59], [4.29, 7.69, 19.59], [2.8, 5.59, 20.54], [0.0, 8.38, 20.58], [4.9, 9.69, 21.57], [0.72, 7.09, 21.57], [3.63, 7.05, 22.59], [2.02, 9.65, 22.71], [11.14, 5.6, 23.7], [2.82, 8.3, 23.59], [1.65, 7.46, 24.58], [4.07, 9.0, 24.59], [6.81, 3.56, 7.03], [9.94, 2.03, 7.03], [8.38, 11.18, 7.97], [5.58, 2.79, 8.02], [10.39, 4.1, 8.97], [6.37, 1.48, 8.96], [9.08, 1.49, 10.13], [7.68, 4.09, 10.13], [5.59, 0.0, 11.11], [8.38, 2.79, 11.12], [7.08, 2.1, 12.11], [9.68, 3.49, 12.11], [9.68, 0.69, 13.28], [7.08, 4.9, 13.28], [5.59, 2.79, 14.27], [8.38, 0.0, 14.27], [7.69, 1.3, 15.26], [9.07, 4.29, 15.26], [6.28, 4.29, 16.43], [10.48, 1.3, 16.43], [8.38, 2.79, 17.43], [5.59, 0.0, 17.43], [9.88, 4.9, 18.42], [6.89, 0.69, 18.42], [6.89, 3.49, 19.59], [9.88, 2.1, 19.59], [8.36, 0.0, 20.6], [5.59, 2.8, 20.58], [10.47, 4.07, 21.58], [6.27, 1.5, 21.59], [9.05, 1.48, 22.83], [7.65, 4.19, 22.64], [5.58, 11.13, 23.81], [8.32, 2.89, 23.65], [6.96, 2.35, 24.63], [9.53, 3.62, 24.71], [6.81, 9.15, 7.03], [9.94, 7.62, 7.03], [8.38, 5.59, 7.97], [5.58, 8.38, 8.02], [10.39, 9.69, 8.97], [6.37, 7.07, 8.96], [9.08, 7.08, 10.13], [7.68, 9.68, 10.13], [5.59, 5.59, 11.11], [8.38, 8.38, 11.12], [7.08, 7.69, 12.11], [9.68, 9.07, 12.11], [9.68, 6.28, 13.28], [7.08, 10.48, 13.28], [5.59, 8.38, 14.27], [8.38, 5.59, 14.27], [7.69, 6.89, 15.26], [9.07, 9.88, 15.26], [6.28, 9.88, 16.43], [10.48, 6.89, 16.43], [8.38, 8.38, 17.43], [5.59, 5.59, 17.43], [9.88, 10.48, 18.42], [6.89, 6.28, 18.42], [6.89, 9.07, 19.59], [9.88, 7.69, 19.59], [8.39, 5.6, 20.53], [5.59, 8.38, 20.59], [10.46, 9.68, 21.55], [6.31, 7.1, 21.57], [9.18, 7.06, 22.6], [7.62, 9.69, 22.77], [5.6, 5.61, 23.73], [8.43, 8.34, 23.62], [7.27, 7.52, 24.66], [9.74, 9.01, 24.57], [9.05, 6.19, 49.0], [7.19, 7.86, 48.28], [7.19, 3.29, 48.25], [9.06, 9.75, 47.09], [9.06, 4.44, 47.04], [7.19, 0.72, 46.22], [7.2, 6.96, 46.01], [9.06, 2.13, 45.18], [9.06, 8.69, 44.86], [7.19, 10.49, 44.15], [9.06, 4.86, 43.17], [7.19, 3.1, 42.5], [7.19, 7.64, 42.25], [9.06, 1.31, 41.33], [9.05, 6.36, 41.12], [7.19, 10.22, 40.43], [7.19, 4.09, 40.23], [9.05, 8.93, 39.31], [9.05, 2.31, 39.06], [7.19, 0.55, 38.39], [9.06, 6.13, 37.34], [7.19, 7.89, 36.68], [7.2, 3.36, 36.43], [9.06, 9.69, 35.51], [9.06, 4.63, 35.29], [7.19, 0.76, 34.62], [7.19, 6.9, 34.4], [9.06, 2.05, 33.5], [9.06, 8.69, 33.25], [7.19, 10.45, 32.56], [9.08, 4.82, 31.56], [7.19, 3.06, 30.9], [7.19, 7.62, 30.64], [9.03, 1.31, 29.74], [9.05, 6.31, 29.54], [7.17, 9.99, 28.78], [7.19, 4.11, 28.65], [9.05, 8.81, 27.63], [9.03, 2.29, 27.49], [7.19, 0.44, 26.83], [5.33, 6.19, 49.0], [3.47, 7.86, 48.28], [3.47, 3.29, 48.25], [5.33, 9.75, 47.09], [5.33, 4.44, 47.04], [3.47, 0.72, 46.22], [3.47, 6.96, 46.01], [5.33, 2.13, 45.18], [5.33, 8.69, 44.86], [3.47, 10.49, 44.15], [5.33, 4.86, 43.17], [3.47, 3.1, 42.5], [3.46, 7.64, 42.25], [5.33, 1.31, 41.33], [5.33, 6.36, 41.12], [3.47, 10.22, 40.43], [3.46, 4.09, 40.23], [5.33, 8.93, 39.31], [5.33, 2.31, 39.06], [3.47, 0.55, 38.39], [5.33, 6.13, 37.34], [3.47, 7.89, 36.68], [3.47, 3.36, 36.43], [5.33, 9.69, 35.51], [5.33, 4.63, 35.29], [3.47, 0.76, 34.62], [3.47, 6.9, 34.4], [5.33, 2.05, 33.5], [5.33, 8.69, 33.25], [3.47, 10.45, 32.56], [5.31, 4.84, 31.58], [3.47, 3.0, 30.83], [3.45, 7.67, 30.56], [5.33, 1.32, 29.7], [5.33, 6.28, 29.55], [3.48, 9.99, 28.64], [3.49, 4.09, 28.61], [5.36, 8.79, 27.52], [5.35, 2.24, 27.43], [3.5, 0.54, 26.67], [1.6, 6.19, 49.0], [10.92, 7.86, 48.28], [10.92, 3.29, 48.25], [1.6, 9.75, 47.09], [1.61, 4.44, 47.04], [10.92, 0.72, 46.22], [10.93, 6.96, 46.01], [1.6, 2.13, 45.18], [1.61, 8.69, 44.86], [10.92, 10.49, 44.15], [1.6, 4.86, 43.17], [10.92, 3.1, 42.5], [10.92, 7.64, 42.25], [1.6, 1.31, 41.33], [1.6, 6.36, 41.12], [10.92, 10.22, 40.43], [10.92, 4.09, 40.23], [1.6, 8.93, 39.31], [1.6, 2.31, 39.06], [10.92, 0.55, 38.39], [1.6, 6.13, 37.34], [10.92, 7.89, 36.68], [10.92, 3.36, 36.43], [1.6, 9.69, 35.51], [1.61, 4.63, 35.29], [10.92, 0.76, 34.62], [10.92, 6.9, 34.4], [1.61, 2.05, 33.5], [1.61, 8.69, 33.25], [10.92, 10.45, 32.56], [1.6, 4.83, 31.53], [10.93, 3.01, 30.84], [10.94, 7.65, 30.6], [1.63, 1.31, 29.67], [1.61, 6.29, 29.51], [10.93, 9.97, 28.8], [10.9, 4.05, 28.59], [1.57, 8.85, 27.49], [1.61, 2.24, 27.38], [10.89, 0.56, 26.85]], "largest_force_eV_per_A": 0.057}, "run_times": ["structure search with the learned potential PET-MAD and D3 (264 atoms): 712 s on 16 vCPUs (AMD EPYC).", "r²SCAN+rVV10 potentials and edges of a bulk crystal in our DFT code, 2 runs (12 to 20 atoms): 6 s each on 16 vCPUs (AMD EPYC).", "HSE06 band edges of a bulk crystal in our DFT code, 2 runs (12 to 20 atoms): 9 to 18 s each on 16 vCPUs (AMD EPYC).", "r²SCAN+rVV10 relaxation of a slab in our DFT code, 3 runs (120 to 264 atoms): 60 to 870 s each on 16 vCPUs (AMD EPYC).", "r²SCAN+rVV10 single point of a slab in our DFT code, 3 runs (120 to 264 atoms): 57 to 552 s each on 16 vCPUs (AMD EPYC, Intel Xeon)."]}